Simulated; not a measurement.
{"series": "O replaced by 2 Cl (1 for each (1×1) cell), on bare (110) faces of the class: oxide", "what_changes": "the material, and with it the slab's cell and thickness", "about": "These values are gathered from the members' own records, and the series may have further members that aren't given here. A pair of members is compared in the methods that have both. The methods disagree on it if two put it in opposite orders, each by more than any stated margin, and it's otherwise too close to tell if one is within that margin. Signs are counted likewise. A percentage is null where the mean size is within the margin. Agreement between methods doesn't show that they're right.", "quantities": [{"quantity": "the mean energy of O(surface) + 2 HCl(g) → 2 Cl(surface) + H₂O(g), in eV", "methods_and_checks": ["r²SCAN+rVV10, on the lowest structures that a search on learned potentials and DFT's relaxations found. A mean or a change counts from the starting surface. RPBE, rev-vdW-DF2 and HSE06 are single points on the r²SCAN+rVV10 structures and lattice, and of those only rev-vdW-DF2 has dispersion. The cell keeps the untreated lattice, so a modified layer can be strained. Energies have no zero-point, thermal or spin–orbit terms, and none is a barrier. These values haven't been checked against measurements."], "members": [{"member": "bare rutile GeO₂(110), at 5.6 per nm²", "note": "Back bonds broken in the cell, besides those of the atoms that were exchanged: 23. Added atoms that lie beneath a neighbour: 2. Atoms other than H, N, O, S and halogens that lie over 1.2 Å from the starting places that they best match: 7 Ge (up to 5.8 Å; 5 lifted by over 1.5 Å, and at most 4.6). New bonds among the surface's own atoms: 7 Ge–O.", "r²SCAN+rVV10": -0.56, "RPBE": -0.97, "rev-vdW-DF2": -0.64, "HSE06": -0.8}, {"member": "bare rutile SnO₂(110), at 4.7 per nm²", "note": "The added atoms lie on the surface, and break none of its back bonds. Its own record lists a doubt.", "r²SCAN+rVV10": -1.77, "RPBE": -0.72, "rev-vdW-DF2": -1.5, "HSE06": -1.42}, {"member": "bare rutile TiO₂(110), at 5.2 per nm²", "note": "Back bonds broken in the cell, besides those of the atoms that were exchanged: 3. Added atoms that lie beneath a neighbour: 0. Atoms other than H, N, O, S and halogens that lie over 1.2 Å from the starting places that they best match: 3 Ti (up to 2.5 Å; 2 lifted by over 1.5 Å, and at most 2.1). New bonds among the surface's own atoms: 1 Ti–O.", "r²SCAN+rVV10": -0.64, "RPBE": -0.06, "rev-vdW-DF2": -0.56, "HSE06": -0.36}], "agreement": {"margin": 0.03, "all methods": {"on_each_member's_sign": {"agree": 3, "disagree": 0}, "on_each_pair's_order": {"agree": 1, "disagree": 2}}, "RPBE against r²SCAN+rVV10": {"on_each_member's_sign": {"agree": 3, "disagree": 0}, "on_each_pair's_order": {"agree": 1, "disagree": 2}, "mean_difference": 0.407, "mean_absolute_difference_as_percent_of_the_mean_size": 68.7, "mean_absolute_difference_in_changes_between_members_as_percent_of_their_mean_size": 120.7}, "rev-vdW-DF2 against r²SCAN+rVV10": {"on_each_member's_sign": {"agree": 3, "disagree": 0}, "on_each_pair's_order": {"agree": 2, "disagree": 1}, "mean_difference": 0.09, "mean_absolute_difference_as_percent_of_the_mean_size": 14.5, "mean_absolute_difference_in_changes_between_members_as_percent_of_their_mean_size": 28.9}, "HSE06 against r²SCAN+rVV10": {"on_each_member's_sign": {"agree": 3, "disagree": 0}, "on_each_pair's_order": {"agree": 2, "disagree": 1}, "mean_difference": 0.13, "mean_absolute_difference_as_percent_of_the_mean_size": 29.3, "mean_absolute_difference_in_changes_between_members_as_percent_of_their_mean_size": 48.8}}}, {"quantity": "the rise of the vacuum level over the slab's inside, in eV", "methods_and_checks": [{"for": ["bare rutile GeO₂(110), at 5.6 per nm²", "bare rutile TiO₂(110), at 5.2 per nm²"], "about": "r²SCAN+rVV10, on the lowest structures that a search on learned potentials and DFT's relaxations found. A mean or a change counts from the starting surface. RPBE, rev-vdW-DF2 and HSE06 are single points on the r²SCAN+rVV10 structures and lattice, and of those only rev-vdW-DF2 has dispersion. The cell keeps the untreated lattice, so a modified layer can be strained. Energies have no zero-point, thermal or spin–orbit terms, and none is a barrier. These values haven't been checked against measurements. A rebuilt layer's shift of levels depends on the structure that its search ended in, which all the methods share. In 76 such layers a second search moved it by a mean 22% (0.24 eV) in r²SCAN+rVV10, and by up to 2 eV, with a change of sign. It moved 78 plain overlayers' shifts by a mean 4%, and seven of those by 0.05 to 0.5 eV."}, {"for": ["bare rutile SnO₂(110), at 4.7 per nm²"], "about": "r²SCAN+rVV10, on the lowest structures that a search on learned potentials and DFT's relaxations found. A mean or a change counts from the starting surface. RPBE, rev-vdW-DF2 and HSE06 are single points on the r²SCAN+rVV10 structures and lattice, and of those only rev-vdW-DF2 has dispersion. The cell keeps the untreated lattice, so a modified layer can be strained. Energies have no zero-point, thermal or spin–orbit terms, and none is a barrier. These values haven't been checked against measurements."}], "members": [{"member": "bare rutile GeO₂(110), at 5.6 per nm²", "r²SCAN+rVV10": -0.72, "RPBE": -0.61, "rev-vdW-DF2": -0.71, "HSE06": -0.71}, {"member": "bare rutile SnO₂(110), at 4.7 per nm²", "note": "Its own record lists a doubt.", "r²SCAN+rVV10": 0.29, "RPBE": 0.11, "rev-vdW-DF2": -0.17, "HSE06": 0.32}, {"member": "bare rutile TiO₂(110), at 5.2 per nm²", "r²SCAN+rVV10": 1.1, "RPBE": 1.17, "rev-vdW-DF2": 0.99, "HSE06": 1.11}], "agreement": {"margin": 0.03, "all methods": {"on_each_member's_sign": {"agree": 2, "disagree": 1}, "on_each_pair's_order": {"agree": 3, "disagree": 0}}, "RPBE against r²SCAN+rVV10": {"on_each_member's_sign": {"agree": 3, "disagree": 0}, "on_each_pair's_order": {"agree": 3, "disagree": 0}, "mean_difference": 0.0, "mean_absolute_difference_as_percent_of_the_mean_size": 17.1, "mean_absolute_difference_in_changes_between_members_as_percent_of_their_mean_size": 15.9}, "rev-vdW-DF2 against r²SCAN+rVV10": {"on_each_member's_sign": {"agree": 2, "disagree": 1}, "on_each_pair's_order": {"agree": 3, "disagree": 0}, "mean_difference": -0.187, "mean_absolute_difference_as_percent_of_the_mean_size": 27.5, "mean_absolute_difference_in_changes_between_members_as_percent_of_their_mean_size": 25.8}, "HSE06 against r²SCAN+rVV10": {"on_each_member's_sign": {"agree": 3, "disagree": 0}, "on_each_pair's_order": {"agree": 3, "disagree": 0}, "mean_difference": 0.0167, "mean_absolute_difference_as_percent_of_the_mean_size": 2.4, "mean_absolute_difference_in_changes_between_members_as_percent_of_their_mean_size": 1.1}}}]}